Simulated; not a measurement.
{"reaction": "Cu(acac)2 + CH3 → Cu(CH3C(O)CHC(CH2)O)(acac) + CH4", "what": "Abstraction in the gas: CH3 takes H from C.", "abbreviations": {"acac": "acetylacetonate, C5H7O2"}, "about": "One reaction of two uncharged molecules in the gas. The first is a precursor for atomic layer or chemical vapour deposition, a fragment of one or the product of its earlier exchanges, and the other a co-reactant, etchant, by-product or radical that it may meet. Such reactions run where doses overlap, and are only analogues of those on a surface. The reaction was listed by rule, so the same pair may react faster in another way, and its molecules may never have been made. Each is taken as a monomer, though some, such as BH3 and many of Al's, dimerise. Formulas show which atoms are joined, and no multiple bonds.", "method": {"program": "PySCF 2.15.1, in Gaussian basis sets with density fitting. Elements beyond Kr have scalar-relativistic core potentials, and lighter ones no relativity.", "search": "The learned potential OrbMol-v2 searched each molecule's shapes, conformers and spins. It sought the path from random guesses with the bonds half made, and by drawing the free molecules together, and followed each saddle down on both sides. Isomers of one complex are taken to interconvert freely.", "structures": "The lowest few forms of each molecule and the lowest path's saddles were relaxed in ωB97X-D3(BJ), in def2-TZVP with def2-SVP on C and H. So were that path's intermediates, and the reactants' complex and the deepest one where the potential binds them by over 34 kJ/mol, in one whole spin. That functional also gave the harmonic vibrations (by finite differences), the dipoles, the Mayer bond orders and the Hirshfeld charges, whose free atoms are spherical, spin-restricted Hartree–Fock ones.", "energies": "Single points on those structures in def2-TZVPD, with no counterpoise correction. ωB97M-V is the main method, and each molecule has the spin that is lowest in it. Open shells are unrestricted, and so is a singlet saddle, pair's complex or molecule with a partly filled d shell, where ωB97X-D3(BJ) finds that lower. Those states were tested for stability only in that functional, from which the others start. The d⁰ molecules of Cr, Ru and Os were tested too, unless a doubt says otherwise, but are taken as open shells only where all four functionals prefer that by 8 kJ/mol or more, since exact exchange favours it. Other singlet molecules are restricted and untested. r²SCAN has no exact exchange, and usually puts barriers too low. Spin–orbit coupling is left out, but for the levels of free O, OH and halogen atoms, which are from separate first-order PBE0 runs in our DFT code.", "thermal_terms": "Ideal gases at 1 bar, of rigid rotors with unscaled harmonic vibrations, each in one conformer. The entropy of modes under about 100 cm⁻¹ is damped by Grimme's formula. All the methods share these terms.", "rates": "Transition-state theory from the free reactants over each saddle, with Eckart's tunnelling. That is in series with their meeting, as hard spheres 5 Å across, and with the products' parting, by detailed balance with such a meeting (or for a single product, with its falling apart at kT/h). They're forward rates, in the limit of high pressure, with any complex in a steady state. An error of 10 kJ/mol changes one eightfold at 300 °C. The shared entropies' error can be tenfold too, and isn't in the spread."}, "known_errors": ["Against measurements on small molecules, ωB97M-V missed three of our five marks. Its reaction enthalpies are off by 7 kJ/mol on average (8%) in 27 cases with no transition metal, which passed, and by 20 (24%) in 14 with one, which missed. Its 16 rates of abstraction are off threefold on average, which passed. Its 12 other rates are off twentyfold, and their changes between like cases by 106%, which missed. The worst are its only two of transition metals: Ti(NMe2)4 with NH3 is ten million times too slow, for no known reason, and Fe(CO)4 with H2, which changes spin, 20,000 times too fast. Its 20 activation energies are off by 7 kJ/mol (42%), which missed. In that order CCSD(T), which lacks that Ti case, is off by 6%, 16%, elevenfold, eightfold and 21%. Four more cases have no calculated rate. Nearly all the rates are of silanes and germanes, and none is of Mo, W, Ru, Rh or Ir, nor of an exchange between centres, a silylation, an addition to an oxo or a transfer of O.", "In 47 random cases with a rate, most of them small, a separate search from other random starts gave one over ten times higher in 1 (2%), by 300,000 times, and over ten times lower in 2.", "DFT refines only the potential's lowest saddle for a stage, unless that fails. "], "molecules": {"Cu(acac)2": {"spin": "doublet", "reacting_bonds": ["C–H 1.10 Å, order 0.95"], "charges_e": ["Cu +0.65", "C -0.11"], "dipole_D": 0.0, "symmetry_number": 4}, "CH3": {"spin": "doublet", "dipole_D": 0.0, "symmetry_number": 6}, "Cu(CH3C(O)CHC(CH2)O)(acac)": {"spin": "triplet", "other_spins_over_it_kJ_mol": {"singlet, as one determinant that mixes spins (⟨S²⟩ is 1.02 in ωB97M-V), so the pure spin's gap can be twice this": {"ωB97M-V": 1.7, "PW6B95-D3(BJ)": 2.4, "PBE0-D3(BJ)": 1.9, "r²SCAN-D4": 2.9}}, "charges_e": ["Cu +0.65"], "dipole_D": 0.5, "symmetry_number": 1}, "CH4": {"spin": "singlet", "reacting_bonds": ["C–H 1.10 Å, order 1.00"], "dipole_D": 0.0, "symmetry_number": 12}}, "reaction_enthalpy_at_298_K_kJ_mol": {"ωB97M-V": -42.8, "PW6B95-D3(BJ)": -51.1, "PBE0-D3(BJ)": -46.0, "r²SCAN-D4": -47.6, "range": "8.3 kJ/mol, 18% of their mean size", "signs": "agree"}, "of_which_zero_point_kJ_mol": 5.0, "reaction_entropy_at_298_K_J_mol_K": -3.3, "ωB97M-V_reaction_free_energy_at_1_bar_kJ_mol": {"100 °C": -41.7, "200 °C": -41.5, "300 °C": -41.3, "400 °C": -41.1}, "paths": [{"whole_spin": "triplet", "tries": 224, "path": "The lowest found. A lower one may exist.", "stages": [{"saddle_between": "the reactants' complex and the products' complex, by descents on the potential, whose saddle is like this one", "imaginary_mode_cm-1": "1649i", "enthalpy_over_the_free_reactants_at_298_K_kJ_mol": {"ωB97M-V": 40.4, "PW6B95-D3(BJ)": 28.5, "PBE0-D3(BJ)": 23.6, "r²SCAN-D4": 21.8, "range": "18.6 kJ/mol, 65% of their mean size", "signs": "agree"}, "of_which_zero_point_kJ_mol": -2.4, "entropy_at_298_K_J_mol_K": -120.7, "parting": ["C–H 1.29 Å, order 0.56"], "forming": ["C–H 1.40 Å, order 0.49"], "charge_on_the_first_reactants_atoms_e": -0.02, "spin_on_them": 1.46, "structure_Å": "Cu 0.00 0.00 0.00; C 1.04 -0.94 3.98; H 2.13 -0.81 3.87; H 0.65 -0.02 4.44; H 0.84 -1.80 4.64; C 0.43 -1.11 2.61; O 0.63 -0.14 1.81; C -0.30 -2.27 2.32; H -0.41 -3.03 3.09; C -0.91 -2.51 1.07; C -1.68 -3.79 0.84; H -1.69 -4.43 1.73; H -1.23 -4.33 -0.01; H -2.71 -3.53 0.55; O -0.87 -1.72 0.08; C -0.98 0.90 -4.00; H -2.07 0.73 -3.91; H -0.55 -0.01 -4.45; H -0.80 1.76 -4.66; C -0.40 1.09 -2.62; O -0.58 0.11 -1.83; C 0.27 2.28 -2.31; H 0.35 3.05 -3.08; C 0.84 2.54 -1.04; C 1.59 3.80 -0.84; H 1.58 4.14 0.21; H 1.40 4.59 -1.57; H 2.83 3.47 -1.03; O 0.83 1.73 -0.05; C 4.15 3.06 -1.21; H 4.17 2.71 -2.25; H 4.27 2.26 -0.46; H 4.76 3.96 -1.02"}], "lowest_complexes_found": [{"what": "the reactants' complex", "enthalpy_over_the_free_reactants_at_298_K_kJ_mol": {"ωB97M-V": -16.2, "PW6B95-D3(BJ)": -16.4, "PBE0-D3(BJ)": -16.1, "r²SCAN-D4": -22.9, "range": "6.8 kJ/mol, 38% of their mean size", "signs": "agree"}, "entropy_at_298_K_J_mol_K": -116.0, "parting": ["C–H 1.10 Å, order 0.95"], "forming": ["C–H 4.56 Å, order 0.00"], "other_bonds_between_the_two": ["Cu–C 2.53 Å, order 0.18"], "charge_on_the_first_reactants_atoms_e": -0.02, "spin_on_them": 1.14}]}], "rates": {"°C": [100, 200, 300, 400], "log10_rate_constant_cm3_per_molecule_and_s": {"ωB97M-V": [-17.6, -16.7, -16.0, -15.4], "PW6B95-D3(BJ)": [-16.0, -15.4, -14.9, -14.5], "PBE0-D3(BJ)": [-15.3, -14.8, -14.4, -14.1], "r²SCAN-D4": [-15.1, -14.7, -14.3, -14.0], "range": [2.5, 2.0, 1.7, 1.4]}, "ωB97M-V_log10_chance_per_collision": [-8.4, -7.5, -6.8, -6.3], "ωB97M-V_limited_at_300_°C_by": "a saddle", "ωB97M-V_tunnelling_factor_at_the_highest_saddle": [7.4, 3.2, 2.2, 1.8]}, "run_times": ["search over shapes, conformers and spins, with the learned potential OrbMol-v2, 2 runs (28 to 29 atoms): 70 to 110 s each on 16 vCPUs (AMD EPYC, Intel Xeon).", "ωB97X-D3(BJ) relaxations and vibrations, and single points in four functionals, in PySCF, 2 runs (28 to 29 atoms): 5,651 to 11,018 s each on 16 vCPUs (AMD EPYC).", "search over shapes, conformers and spins, with the learned potential OrbMol-v2, 2 runs (4 to 5 atoms): 9 to 13 s each on 4 vCPUs (AMD EPYC, Intel Xeon).", "ωB97X-D3(BJ) relaxations and vibrations, and single points in four functionals, in PySCF, 2 runs (4 to 5 atoms): 15 to 17 s each on 4 vCPUs (AMD EPYC).", "search for a reaction's path, with the learned potential OrbMol-v2, 2 runs (33 atoms): 834 to 1,131 s each on 16 vCPUs (AMD EPYC).", "ωB97X-D3(BJ) saddle search and vibrations, and single points in four functionals, in PySCF (33 atoms): 12,178 s on 16 vCPUs (AMD EPYC).", "ωB97X-D3(BJ) relaxation of a complex, its vibrations, and single points in four functionals, in PySCF (33 atoms): 10,059 s on 16 vCPUs (AMD EPYC)."]}